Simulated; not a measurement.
{"property": "segregation of a dopant, solute or vacancy to a planar fault", "host": "InAs", "host_structure": "zinc-blende", "fault": "antiphase boundary on (1 1 0)", "guest": "C on a site of As, at a charge of −1", "series": ["Guests on sites of As at the antiphase boundary on (1 1 0) in zinc-blende InAs"], "definition": "A segregation energy is that of the cell with the guest at a site, less that with it at the reference, 7.6 Å from the fault's middle. A negative one means that the fault binds the guest. The two elements change places across the boundary, so that as built like atoms bond, as many of each. As the clean fault relaxed, its two sides moved 0.6 Å sideways from the ideal structure's. The cell has a uniform background of opposite charge, and no free carriers. The record is for this charge alone, which needn't be the stable one.", "method": "r²SCAN, with plane waves and PAW, in a fixed periodic cell of 128 sites, in which the faults lie 17 Å apart and the guest 10.6 Å from its images. The learned potential PET-MAD, which knows no charge, relaxed 16 starts, with the guest or its neighbours pushed off each site. r²SCAN relaxed every atom, from each ideal site, shaken and without symmetry. The plane waves faded out smoothly about a cutoff of 390 eV, with Gaussian smearing of 0.01 eV, and energies are taken to zero width. The k-mesh was 2×2×1, shifted off Γ. The DFT code's search for lower electronic states ran on each final structure, and included magnetic ones. HSE06 and PBEsol repeated the main sites as single points on r²SCAN's structures, at 390 and 390 eV. The structures were scaled by 0.996 for PBEsol, which brings the pure host to that functional's own volume. There is no spin–orbit coupling, and no vibration or temperature. Neighbours are listed out to 3.23 Å, or to 1.22 times the nearest one's distance if that is more.", "known_errors": "No segregation energy has been checked against a measurement. Wider or longer cells moved ten guests' energies by 0.003 eV (3%) on average, and at most by 0.019. A search with about three times the starts, and harder shakes, changed one of 32 cases drawn at random by over 0.01 eV: an interstitial H, by 0.08. None of those guests had a lone pair.", "doubts": ["Some of these results are doubtful; see the notes after them."], "segregation_energy_on_the_site_nearest_the_fault's_middle_eV": {"r2SCAN": -0.039, "HSE06": -0.057, "PBEsol": -0.088}, "agreement": "The methods agree on the sign. They span 0.049, or 80% of their mean size.", "lowest_site_near_the_fault": {"height_ang": -3.3, "segregation_energy_eV": {"r2SCAN": -0.061, "HSE06": -0.065, "PBEsol": -0.057}}, "sites": [{"height_ang": -1.09, "segregation_energy_eV": {"r2SCAN": -0.039, "HSE06": -0.057, "PBEsol": -0.088}, "r2SCAN": {"without_the_guest": {"neighbours_ang": "1 As at 2.455, 2 In at 2.674, 1 In at 2.696", "bader_charge_e": -0.57}, "neighbours_ang": "1 As at 2.017, 3 In at 2.260", "move_off_the_site_ang": 0.07, "bader_charge_e": -1.22, "gap_on_a_mesh_that_misses_the_band_edges_eV": 1.04}}, {"height_ang": -3.3, "segregation_energy_eV": {"r2SCAN": -0.061, "HSE06": -0.065, "PBEsol": -0.057}, "r2SCAN": {"without_the_guest": {"neighbours_ang": "1 In at 2.636, 3 In at 2.642", "bader_charge_e": -0.85}, "neighbours_ang": "1 In at 2.218, 2 In at 2.230, 1 In at 2.235", "move_off_the_site_ang": 0.01, "bader_charge_e": -1.36, "gap_on_a_mesh_that_misses_the_band_edges_eV": 1.1}}, {"height_ang": -5.38, "segregation_energy_eV": {"r2SCAN": 0.027}, "r2SCAN": {"without_the_guest": {"neighbours_ang": "2 In at 2.645, 1 In at 2.651, 1 In at 2.658", "bader_charge_e": -0.84}, "neighbours_ang": "4 In at 2.237", "move_off_the_site_ang": 0.04, "bader_charge_e": -1.35, "gap_on_a_mesh_that_misses_the_band_edges_eV": 1.17}}, {"height_ang": -7.61, "role": "the reference", "stands_at_eV": 0.0, "r2SCAN": {"without_the_guest": {"neighbours_ang": "1 In at 2.640, 3 In at 2.647", "bader_charge_e": -0.84}, "neighbours_ang": "2 In at 2.231, 2 In at 2.237", "move_off_the_site_ang": 0.03, "bader_charge_e": -1.36, "gap_on_a_mesh_that_misses_the_band_edges_eV": 1.23}}], "clean_fault_r2SCAN": {"energy_mJ_per_m2": 436, "expansion_along_the_normal_ang": 0.04, "volume_for_each_site_ang3": 28.57}, "perfect_crystal_r2SCAN": {"space_group": "F-43m (216)", "unstrained_cell_to_which_the_indices_refer": {"a_ang": 6.109, "b_ang": 6.109, "c_ang": 6.109, "alpha": 90.0, "beta": 90.0, "gamma": 90.0}, "bulk_modulus_at_fixed_shape_and_sites_GPa": 57, "unstrained_gap_eV": 0.09}, "structures_r2SCAN": {"about": "The atoms are those nearest the guest, in Å from it, with z along the fault's normal.", "cell_ang": [[8.64, -6.109, 0.0], [8.64, 6.109, 0.0], [0.0, 0.0, 34.639]], "at_a_height_of_-1.09_ang": ["C 0.000 0.000 0.000", "As 0.000 0.974 1.766", "In 0.000 1.348 -1.813", "In -1.805 -1.360 0.000", "In 1.805 -1.360 0.000", "In 2.120 2.635 2.000", "In -2.120 2.635 2.000", "In 0.000 -0.503 4.066", "As 0.000 0.060 -4.211", "As 4.220 -0.055 -0.050", "As -4.220 -0.055 -0.050", "As -2.137 -2.925 -2.175", "As 2.136 -2.925 -2.175", "As 2.088 3.031 -2.214", "As -2.088 3.031 -2.214", "In -2.116 -3.340 1.964", "In 2.116 -3.340 1.965"], "at_the_reference": ["C 0.000 0.000 0.000", "In 0.000 1.308 1.805", "In 0.000 1.295 -1.818", "In 1.831 -1.284 0.043", "In -1.831 -1.284 0.042", "As 0.000 0.029 4.170", "As -2.106 2.974 -2.055", "As 2.105 2.974 -2.055", "As 2.126 -3.001 -2.024", "As -2.127 -3.001 -2.024", "As 0.000 0.010 -4.206", "As 4.237 -0.037 -0.013", "As -2.103 2.974 2.167", "As 2.103 2.974 2.167", "As -4.237 -0.037 -0.013", "As 2.128 -2.990 2.126", "As -2.128 -2.990 2.126"]}, "notes_on_the_results": {"doubts": ["The two farthest sites differ by 0.027 eV, or 44% of the largest energy near the fault, so the reference is that uncertain."]}, "run_times": ["r²SCAN relaxation of the perfect crystal, in the DFT code (2 atoms): 10 s on 8 vCPUs (AMD EPYC).", "a search of a boundary's structures on the learned potential PET-MAD (32 atoms): 30 s on 16 vCPUs (AMD EPYC).", "r²SCAN relaxation of a fault, with single points of it and of the perfect crystal, in the DFT code (32 atoms): 606 s on 16 vCPUs (AMD EPYC 9755).", "a search of a guest's sites and forms on the learned potential PET-MAD (128 atoms): 53 s on 16 vCPUs (Intel Xeon).", "r²SCAN runs of the wide cell without a guest, in the DFT code, 2 runs (128 atoms): 18 to 507 s each on 16 vCPUs (AMD EPYC, Intel Xeon).", "r²SCAN relaxation and single point of a guest at one site, in the DFT code, 4 runs (128 atoms): 298 to 368 s each on 16 vCPUs (AMD EPYC, Intel Xeon).", "HSE06 single points on r²SCAN's structures, in the DFT code (128 atoms): 3,511 s on 32 vCPUs (Intel Xeon).", "PBEsol search for the perfect crystal's volume, in the DFT code (2 atoms): 4 s on 8 vCPUs (AMD EPYC).", "PBEsol single points on r²SCAN's structures, in the DFT code, 3 runs (128 atoms): 222 to 379 s each on 16 vCPUs (AMD EPYC, Intel Xeon, Intel Xeon 6975P-C)."]}